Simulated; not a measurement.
{"subject": "Diffusion of Ti along the Σ7 (321)[-111] symmetric tilt boundary of Ir (fcc)", "series": ["Solutes and the host's own atoms diffusing along the Σ7 (321)[-111] symmetric tilt boundary of Ir (fcc), in which the moving element changes", "Diffusion of Ti along grain boundaries of Ir (fcc), in which the boundary changes", "Diffusion of Ti along the Σ7 (321)[-111] symmetric tilt boundary of metals, in which the host changes"], "method": "Plane-wave PAW r²SCAN, at a cutoff of 570 eV, with no spin–orbit coupling, zero-point energy, tunnelling or entropy. The periodic cell has 144 sites and one defect, 8.6 Å from its images. Its size is fixed, as are the atoms at its second boundary, 12.6 Å away. The perfect crystal's cell has 108 sites, and meshes that are about as dense. A learned potential proposed the defect's forms and the hops between them, some of several atoms at once, within about 4.5 Å of the boundary. An optimiser of ours then relaxed on r²SCAN's forces the forms that might be lowest, and the forms and saddles of the lowest routes, aiming at 0.03 eV/Å, on 5 k-points and with a Gaussian smearing of 0.25 eV. Those runs had no spin. It passed by those of the host's hops that the potential, corrected by the case's DFT results, put about 0.3 eV or more under their route's top. For some lesser hop it found only a path that stays under the route's top, and no saddle. Hops in which atoms pass from site to site in a ring round the cell were left out. Each relaxed hop was traced from end to end, in steps that move no atom by more than about 1 Å, so a short one may have no points but its ends and its top. No frequencies were calculated. Each energy is a single point on 29 k-points, with a search for lower electronic states, extrapolated from a smearing of 0.15 eV. There the program solves a few k-points and interpolates to the rest, and the search's trials take a coarser mesh. The other methods are such single points on r²SCAN's deciding structures, on 29 k-points, scaled to their own volume of Ir: PBEsol (330 eV, lengths × 0.9959) and RPBE (330 eV, lengths × 1.011). Lengths, charges and moments are r²SCAN's. A route is a chain of hops that carries Ti on without end, at least partly along the named direction, and its migration barrier is its highest point over that defect's lowest form. A guest and its vacancy or extra atom travel together, within about half the cell's width, so routes on which they part are left out. Each activation energy counts from the lowest state in its own cell, so where the boundary binds the mover it can have a higher one than the crystal and still carry more. An activation energy adds the cost of forming that defect from the lowest state of Ti in the same cell, with the host's atoms taken from or given to the perfect crystal.", "known_errors": "In random cases without a gap, a second search, twice as hard and on another potential, changed the easiest direction's value by 0.03 eV on average (2% of the mean value), and by over 0.1 eV in 4 of 32, and the other direction's by 0.02 eV on average (1% of the mean value), and by over 0.1 eV in 3 of 32. In tests, mostly of metals' grain boundaries, a new search in a cell of about twice the area changed the easiest direction's value by 0.15 eV on average (8% of the mean value), and by over 0.1 eV in 7 of 12, and the other direction's by 0.13 eV on average (6% of the mean value), and by over 0.1 eV in 3 of 11. One ordered boundary or interface at 0 K isn't a real one, which is more disordered and has many routes.", "lab_check": "This sort missed its lab check, of activation energies in metals. Differences between guests in one metal were off by 0.41 eV, or 148% of their measured size. Differences between metals' self-diffusion were off by 0.50 eV, or 54% of their measured size. Most guests' measurements are of the triple product, which includes segregation, and were compared with the route's top over the guest in the perfect crystal. The median of three of our higher-energy boundaries stood for a polycrystal. Each was taken in its easiest direction, though a real polycrystal needs the harder ones too.", "clean_boundary": {"method": "r²SCAN", "crystal": "fcc", "sigma": 7, "disorientation_deg": 38.21, "energy_J_m2": 1.521, "excess_volume_A": 0.28, "work_of_separation_J_m2": 4.77, "roomiest_hole_radius_A": 2.17, "roomiest_hole_radius_in_the_bulk_A": 1.92, "repeat_in_coincidence_cells": 1, "found_by": "A search of 1,725 trials on interatomic potentials, ranked by the learned PET-MAD, varied the grains' slide, the boundary's number of atoms and its repeat, at the crystal's composition. r²SCAN relaxed the lowest candidates, and this is the lowest of those that ended soundly, or the simplest that ties with it."}, "in_the_perfect_crystal": [{"defect": "Ti on a site", "searched": {"PET-MAD": {"starts": 5, "forms": 1}, "r²SCAN": {"forms": 1}}, "forms": [{"form": "A", "Ti": {"neighbours_A": {"Ir": [2.7, 2.7, 2.7, 2.7, 2.7, 2.71, 2.71, 2.71, 2.71, 2.71, 2.71, 2.71]}, "next_atom_beyond_those_A": 3.83, "Voronoi_volume_A3": 14.0, "from_the_nearest_Ir_site_A": 0.0, "Bader_charge_e": 1.62}, "over_the_lowest_form_eV": {"r²SCAN": 0.0}}], "lowest_form_over_the_lowest_state_of_Ti_here_eV": {"r²SCAN": 0.0, "PBEsol": 0.0, "RPBE": 0.0}}, {"defect": "Ti in place of Ir, with one Ir vacancy", "searched": {"PET-MAD": {"starts": 20, "forms": 6, "paths": 14}, "r²SCAN": {"forms": 5, "paths": 3, "further_tops_looked_at": 3}}, "forms": [{"form": "A", "Ti": {"neighbours_A": {"Ir": [2.68, 2.68, 2.68, 2.68, 2.71, 2.71, 2.71, 2.72, 2.73, 2.73, 2.73, 2.78]}, "next_atom_beyond_those_A": 3.8, "Voronoi_volume_A3": 14.1, "from_the_nearest_Ir_site_A": 0.05, "Bader_charge_e": 1.63}, "emptiest_Ir_site_before_it_was_emptied": {"neighbours_A": {"Ir": [2.72, 2.72, 2.72, 2.72, 2.72, 2.72, 2.72, 2.72, 2.72, 2.72, 2.72, 2.72]}, "next_atom_beyond_those_A": 3.84, "Voronoi_volume_A3": 14.2}, "nearest_atom_to_that_site_now_A": 2.68, "Ti_to_that_A": 5.38, "over_the_lowest_form_eV": {"r²SCAN": 0.0}}, {"form": "B", "Ti": {"neighbours_A": {"Ir": [2.7, 2.7, 2.7, 2.7, 2.71, 2.71, 2.71, 2.71, 2.71, 2.71, 2.71, 2.71]}, "next_atom_beyond_those_A": 3.83, "Voronoi_volume_A3": 14.0, "from_the_nearest_Ir_site_A": 0.0, "Bader_charge_e": 1.62}, "emptiest_Ir_site_before_it_was_emptied": {"neighbours_A": {"Ir": [2.72, 2.72, 2.72, 2.72, 2.72, 2.72, 2.72, 2.72, 2.72, 2.72, 2.72, 2.72]}, "next_atom_beyond_those_A": 3.84, "Voronoi_volume_A3": 14.2}, "nearest_atom_to_that_site_now_A": 2.66, "Ti_to_that_A": 7.19, "over_the_lowest_form_eV": {"r²SCAN": 0.06}}, {"form": "C", "Ti": {"neighbours_A": {"Ir": [2.7, 2.7, 2.7, 2.7, 2.7, 2.7, 2.7, 2.71, 2.71, 2.71, 2.73, 2.73]}, "next_atom_beyond_those_A": 3.83, "Voronoi_volume_A3": 14.0, "from_the_nearest_Ir_site_A": 0.0, "Bader_charge_e": 1.62}, "emptiest_Ir_site_before_it_was_emptied": {"neighbours_A": {"Ir": [2.72, 2.72, 2.72, 2.72, 2.72, 2.72, 2.72, 2.72, 2.72, 2.72, 2.72, 2.72]}, "next_atom_beyond_those_A": 3.84, "Voronoi_volume_A3": 14.2}, "nearest_atom_to_that_site_now_A": 2.67, "Ti_to_that_A": 4.71, "over_the_lowest_form_eV": {"r²SCAN": 0.2}}, {"form": "D", "Ti": {"neighbours_A": {"Ir": [2.66, 2.66, 2.66, 2.66, 2.69, 2.69, 2.75, 2.75, 2.75, 2.75, 2.79]}, "next_atom_beyond_those_A": 3.73, "Voronoi_volume_A3": 15.3, "from_the_nearest_Ir_site_A": 0.1, "Bader_charge_e": 1.62}, "emptiest_Ir_site_before_it_was_emptied": {"neighbours_A": {"Ir": [2.72, 2.72, 2.72, 2.72, 2.72, 2.72, 2.72, 2.72, 2.72, 2.72, 2.72, 2.72]}, "next_atom_beyond_those_A": 3.84, "Voronoi_volume_A3": 14.2}, "nearest_atom_to_that_site_now_A": 2.62, "Ti_to_that_A": 2.62, "over_the_lowest_form_eV": {"r²SCAN": 0.29}}], "lowest_form_over_the_lowest_state_of_Ti_here_eV": {"r²SCAN": 1.58, "PBEsol": 1.83, "RPBE": 1.5}, "main_hops": [{"hop": 1, "between_forms": ["D", "D"], "atoms_that_move_A": [["Ti", 2.52]], "Ti_at_the_top": {"neighbours_A": {"Ir": [2.44, 2.45, 2.45, 2.45]}, "next_atom_beyond_those_A": 2.96, "Voronoi_volume_A3": 17.6, "Bader_charge_e": 1.63}, "top_over_its_two_ends_eV": {"r²SCAN": [1.57, 1.57]}, "top_over_the_lowest_form_eV": {"r²SCAN": 1.87}}, {"hop": 2, "between_forms": ["A", "C"], "atoms_that_move_A": [["Ir", 2.66]], "Ir_at_the_top": {"neighbours_A": {"Ir": [2.47, 2.49, 2.49, 2.52, 2.88, 2.88, 2.92, 2.93]}, "next_atom_beyond_those_A": 3.58, "Voronoi_volume_A3": 17.7, "Bader_charge_e": 0.09}, "top_over_its_two_ends_eV": {"r²SCAN": [2.79, 2.6]}, "top_over_the_lowest_form_eV": {"r²SCAN": 2.79}}, {"hop": 3, "between_forms": ["C", "D"], "atoms_that_move_A": [["Ir", 2.66]], "Ir_at_the_top": {"neighbours_A": {"Ir": [2.48, 2.49, 2.49, 2.51, 2.85, 2.9, 2.93, 2.97]}, "next_atom_beyond_those_A": 3.52, "Voronoi_volume_A3": 17.7, "Bader_charge_e": 0.06}, "top_over_its_two_ends_eV": {"r²SCAN": [2.66, 2.56]}, "top_over_the_lowest_form_eV": {"r²SCAN": 2.86}}], "lowest_route_in_any_direction": {"hops_in_a_repeat": 7, "repeat_A": 2.72, "highest_hop": 3, "migration_barrier_eV": {"r²SCAN": 2.86, "PBEsol": 2.97, "RPBE": 2.66}}}, {"defect": "Ti as an interstitial, or on a site beside an interstitial Ir atom", "not_calculated": "The learned potential put this defect's forms, and any routes that it found, over 1 eV above another's."}], "at_the_boundary": [{"defect": "Ti on a site", "searched": {"PET-MAD": {"starts": 24, "forms": 8}, "r²SCAN": {"forms": 5}}, "forms": [{"form": "A", "Ti": {"height_A": 1.82, "neighbours_A": {"Ir": [2.62, 2.65, 2.68, 2.69, 2.76, 2.77, 2.77, 2.77, 2.78, 2.82, 2.88, 3.08]}, "next_atom_beyond_those_A": 3.57, "Voronoi_volume_A3": 15.2, "from_the_nearest_Ir_site_A": 0.15, "Bader_charge_e": 1.63}, "over_the_lowest_form_eV": {"r²SCAN": 0.0}}, {"form": "B", "Ti": {"height_A": 0.72, "neighbours_A": {"Ir": [2.51, 2.54, 2.62, 2.66, 2.7, 2.71, 2.83, 2.94, 3.01, 3.06, 3.07]}, "next_atom_beyond_those_A": 3.43, "Voronoi_volume_A3": 15.9, "from_the_nearest_Ir_site_A": 0.19, "Bader_charge_e": 1.62}, "over_the_lowest_form_eV": {"r²SCAN": 0.04}}, {"form": "C", "Ti": {"height_A": 3.46, "neighbours_A": {"Ir": [2.69, 2.7, 2.7, 2.7, 2.71, 2.71, 2.71, 2.71, 2.72, 2.73, 2.75, 2.75]}, "next_atom_beyond_those_A": 3.68, "Voronoi_volume_A3": 14.2, "from_the_nearest_Ir_site_A": 0.01, "Bader_charge_e": 1.62}, "over_the_lowest_form_eV": {"r²SCAN": 0.08}}], "lowest_form_over_the_lowest_state_of_Ti_here_eV": {"r²SCAN": 0.0, "PBEsol": 0.0, "RPBE": 0.0}}, {"defect": "Ti in place of Ir, with one Ir vacancy", "searched": {"PET-MAD": {"starts": 289, "forms": 299, "paths": 901}, "r²SCAN": {"forms": 40, "paths": 32, "further_tops_looked_at": 19}}, "forms": [{"form": "A", "Ti": {"height_A": 0.44, "neighbours_A": {"Ir": [2.68, 2.69, 2.69, 2.71, 2.79, 2.84, 2.92, 3.01, 3.01, 3.09, 3.09, 3.12]}, "next_atom_beyond_those_A": 3.83, "Voronoi_volume_A3": 17.7, "from_the_nearest_Ir_site_A": 0.54, "Bader_charge_e": 1.65}, "emptiest_Ir_site_before_it_was_emptied": {"height_A": 0.54, "neighbours_A": {"Ir": [2.52, 2.55, 2.58, 2.6, 2.63, 2.64, 2.66, 2.68, 2.73]}, "next_atom_beyond_those_A": 3.5, "Voronoi_volume_A3": 14.7}, "nearest_atom_to_that_site_now_A": 2.05, "Ti_to_that_A": 2.05, "over_the_lowest_form_eV": {"r²SCAN": 0.0}}, {"form": "B", "Ti": {"height_A": 1.7, "neighbours_A": {"Ir": [2.6, 2.61, 2.68, 2.73, 2.79, 2.79, 2.79, 2.83, 2.83, 2.9, 2.99]}, "next_atom_beyond_those_A": 3.57, "Voronoi_volume_A3": 16.4, "from_the_nearest_Ir_site_A": 0.26, "Bader_charge_e": 1.65}, "emptiest_Ir_site_before_it_was_emptied": {"height_A": 0.54, "neighbours_A": {"Ir": [2.52, 2.55, 2.58, 2.6, 2.63, 2.64, 2.66, 2.68, 2.73]}, "next_atom_beyond_those_A": 3.5, "Voronoi_volume_A3": 14.7}, "nearest_atom_to_that_site_now_A": 2.24, "Ti_to_that_A": 2.5, "over_the_lowest_form_eV": {"r²SCAN": 0.13}}, {"form": "C", "Ti": {"height_A": 2.32, "neighbours_A": {"Ir": [2.61, 2.63, 2.63, 2.65, 2.7, 2.72, 2.74, 2.75, 2.77, 2.81, 2.83]}, "next_atom_beyond_those_A": 3.34, "Voronoi_volume_A3": 14.9, "from_the_nearest_Ir_site_A": 0.18, "Bader_charge_e": 1.62}, "emptiest_Ir_site_before_it_was_emptied": {"height_A": 0.54, "neighbours_A": {"Ir": [2.52, 2.55, 2.58, 2.6, 2.63, 2.64, 2.66, 2.68, 2.73]}, "next_atom_beyond_those_A": 3.5, "Voronoi_volume_A3": 14.7}, "nearest_atom_to_that_site_now_A": 1.73, "Ti_to_that_A": 5.2, "host_atoms_well_off_their_sites": 1, "over_the_lowest_form_eV": {"r²SCAN": 0.49}}, {"form": "D", "Ti": {"height_A": 0.75, "neighbours_A": {"Ir": [2.52, 2.53, 2.62, 2.64, 2.69, 2.72, 2.87, 3.02, 3.04, 3.1]}, "next_atom_beyond_those_A": 3.43, "Voronoi_volume_A3": 17.0, "from_the_nearest_Ir_site_A": 0.16, "Bader_charge_e": 1.61}, "emptiest_Ir_site_before_it_was_emptied": {"height_A": 1.4, "neighbours_A": {"Ir": [2.58, 2.66, 2.66, 2.69, 2.72, 2.72, 2.75, 2.77, 2.77, 2.79, 2.95]}, "next_atom_beyond_those_A": 3.64, "Voronoi_volume_A3": 15.2}, "nearest_atom_to_that_site_now_A": 2.44, "Ti_to_that_A": 2.8, "over_the_lowest_form_eV": {"r²SCAN": 0.58}}, {"form": "E", "Ti": {"height_A": 1.3, "neighbours_A": {"Ir": [2.57, 2.59, 2.62, 2.75, 2.76, 2.76, 2.77, 2.84, 2.9, 3.04, 3.33]}, "next_atom_beyond_those_A": 3.73, "Voronoi_volume_A3": 16.6, "from_the_nearest_Ir_site_A": 0.18, "Bader_charge_e": 1.61}, "emptiest_Ir_site_before_it_was_emptied": {"height_A": 0.89, "neighbours_A": {"Ir": [2.52, 2.55, 2.64, 2.64, 2.64, 2.72, 2.79, 2.8, 2.93, 2.95]}, "next_atom_beyond_those_A": 3.29, "Voronoi_volume_A3": 15.6}, "nearest_atom_to_that_site_now_A": 2.37, "Ti_to_that_A": 2.57, "over_the_lowest_form_eV": {"r²SCAN": 0.65}}, {"form": "F", "Ti": {"height_A": 2.36, "neighbours_A": {"Ir": [2.6, 2.63, 2.68, 2.69, 2.69, 2.71, 2.73, 2.74, 2.74, 2.75, 2.8]}, "next_atom_beyond_those_A": 3.42, "Voronoi_volume_A3": 14.9, "from_the_nearest_Ir_site_A": 0.11, "Bader_charge_e": 1.61}, "emptiest_Ir_site_before_it_was_emptied": {"height_A": 1.4, "neighbours_A": {"Ir": [2.58, 2.66, 2.66, 2.69, 2.72, 2.72, 2.75, 2.77, 2.77, 2.79, 2.95]}, "next_atom_beyond_those_A": 3.64, "Voronoi_volume_A3": 15.2}, "nearest_atom_to_that_site_now_A": 2.45, "Ti_to_that_A": 6.78, "over_the_lowest_form_eV": {"r²SCAN": 0.69}}], "lowest_form_over_the_lowest_state_of_Ti_here_eV": {"r²SCAN": 1.19, "PBEsol": 1.24, "RPBE": 1.07}, "main_hops": [{"hop": 1, "between_forms": ["one that isn't listed", "one that isn't listed"], "atoms_that_move_A": [["Ir", 1.61]], "Ir_at_the_top": {"height_A": 0.84, "neighbours_A": {"Ir": [2.5, 2.57, 2.57, 2.62, 2.83, 2.9, 3.01], "Ti": [2.65]}, "next_atom_beyond_those_A": 3.29, "Voronoi_volume_A3": 16.6, "Bader_charge_e": -0.16}, "top_over_the_lowest_form_eV": {"r²SCAN": 1.52}}, {"hop": 2, "between_forms": ["D", "E"], "atoms_that_move_A": [["Ti", 2.64]], "Ti_at_the_top": {"height_A": 0.72, "neighbours_A": {"Ir": [2.39, 2.46, 2.55, 2.7, 2.77]}, "next_atom_beyond_those_A": 3.14, "Voronoi_volume_A3": 18.6, "Bader_charge_e": 1.6}, "top_over_its_two_ends_eV": {"r²SCAN": [0.96, 0.89]}, "top_over_the_lowest_form_eV": {"r²SCAN": 1.54}}, {"hop": 3, "between_forms": ["one that isn't listed", "one that isn't listed"], "atoms_that_move_A": [["Ir", 2.28], ["Ir", 0.96]], "Ir_at_the_top": {"height_A": 0.29, "neighbours_A": {"Ir": [2.42, 2.53, 2.56, 2.8, 2.98, 3.0, 3.03]}, "next_atom_beyond_those_A": 3.28, "Voronoi_volume_A3": 18.9, "Bader_charge_e": 0.01}, "top_over_the_lowest_form_eV": {"r²SCAN": 1.55}}, {"hop": 4, "between_forms": ["one that isn't listed", "F"], "atoms_that_move_A": [["Ir", 3.02]], "Ir_at_the_top": {"height_A": 0.67, "neighbours_A": {"Ir": [2.45, 2.54, 2.63, 2.72, 2.73, 2.73]}, "next_atom_beyond_those_A": 3.12, "Voronoi_volume_A3": 18.1, "Bader_charge_e": 0.02}, "top_over_the_lowest_form_eV": {"r²SCAN": 1.58}}, {"hop": 5, "between_forms": ["one that isn't listed", "one that isn't listed"], "atoms_that_move_A": [["Ir", 3.04]], "Ir_at_the_top": {"height_A": 0.65, "neighbours_A": {"Ir": [2.47, 2.63, 2.68, 2.72, 2.82, 2.99], "Ti": [2.49]}, "next_atom_beyond_those_A": 3.26, "Voronoi_volume_A3": 18.1, "Bader_charge_e": -0.17}, "top_over_the_lowest_form_eV": {"r²SCAN": 1.59}}, {"hop": 6, "between_forms": ["C", "F"], "atoms_that_move_A": [["Ir", 2.28], ["Ir", 0.89]], "Ir_at_the_top": {"height_A": 0.24, "neighbours_A": {"Ir": [2.43, 2.55, 2.56, 2.75, 2.92, 3.03, 3.06]}, "next_atom_beyond_those_A": 3.22, "Voronoi_volume_A3": 18.9, "Bader_charge_e": 0.01}, "top_over_its_two_ends_eV": {"r²SCAN": [1.19, 0.99]}, "top_over_the_lowest_form_eV": {"r²SCAN": 1.68}}], "lowest_route_along_[-111]": {"hops_in_a_repeat": 30, "repeat_A": {"[-111]": 6.66, "[1-45]": 0.0}, "highest_hop": 3, "migration_barrier_eV": {"r²SCAN": 1.55, "PBEsol": 1.64, "RPBE": 1.44}}, "lowest_route_along_[1-45]": {"hops_in_a_repeat": 30, "repeat_A": {"[-111]": 4.44, "[1-45]": 4.15}, "highest_hop": 6, "migration_barrier_eV": {"r²SCAN": 1.68, "PBEsol": 1.78, "RPBE": 1.56}}}, {"defect": "Ti as an interstitial, or on a site beside an interstitial Ir atom", "not_calculated": "The learned potential put this defect's forms, and any routes that it found, over 1 eV above another's."}], "result": {"in the perfect crystal": {"carried_in_r²SCAN_by": "Ti in place of Ir, with one Ir vacancy", "activation_energy_eV": {"r²SCAN": 4.43, "PBEsol": 4.8, "RPBE": 4.15}}, "along [-111]": {"carried_in_r²SCAN_by": "Ti in place of Ir, with one Ir vacancy", "activation_energy_eV": {"r²SCAN": 2.74, "PBEsol": 2.88, "RPBE": 2.52}}, "along [1-45]": {"carried_in_r²SCAN_by": "Ti in place of Ir, with one Ir vacancy", "activation_energy_eV": {"r²SCAN": 2.87, "PBEsol": 3.03, "RPBE": 2.63}}, "segregation_energy_eV_negative_if_bound": {"r²SCAN": -0.03, "PBEsol": -0.04, "RPBE": -0.04}, "easiest_top_over_the_lowest_state_in_the_perfect_crystal_eV": {"r²SCAN": 2.71, "PBEsol": 2.85, "RPBE": 2.47}, "easiest_direction_less_the_perfect_crystal_eV": {"r²SCAN": -1.7, "PBEsol": -1.91, "RPBE": -1.64}, "agreement": "The methods agree on the sign. In r²SCAN, PBEsol and RPBE the activation energy is lower along the boundary. They span 0.27 eV, or 14% of the largest.", "with_the_segregation_energy_counted": {"about": "That difference plus the segregation energy is the change in the activation energy of the flux of Ti, while it's dilute and in equilibrium with the perfect crystal. A strongly bound one soon fills its sites, and then gains less.", "easiest_direction_less_the_perfect_crystal_eV": {"r²SCAN": -1.72, "PBEsol": -1.95, "RPBE": -1.68}, "agreement": "The methods agree on the sign. In r²SCAN, PBEsol and RPBE that flux has a lower activation energy along the boundary. They span 0.27 eV, or 14% of the largest."}, "log10_rates": {"about": "The common logarithm of (kT/h) exp(−E/kT), per second, with that activation energy as E. The prefactor is assumed, and entropies and correlation are left out, so it may be off by a few powers of ten.", "at_100_C": {"easiest direction": {"r²SCAN": -24.1, "PBEsol": -26.0, "RPBE": -21.1, "spread": 4.9}, "perfect crystal": {"r²SCAN": -46.9, "PBEsol": -51.9, "RPBE": -43.2, "spread": 8.7}}, "at_400_C": {"easiest direction": {"r²SCAN": -7.4, "PBEsol": -8.4, "RPBE": -5.7, "spread": 2.7}, "perfect crystal": {"r²SCAN": -20.0, "PBEsol": -22.8, "RPBE": -17.9, "spread": 4.9}}}}, "structures": {"of": "Ti in place of Ir, with one Ir vacancy, at the boundary, relaxed in r²SCAN", "cell_A": [[8.8796, -4.1531, 0.0], [2.2199, 8.3061, 0.0], [0.0, 0.0, 25.2326]], "boundary_at_z_A": 12.62, "symbols": "Ir Ir Ir Ir Ir Ir Ir Ir Ir Ir Ir Ir Ir Ir Ir Ir Ir Ir Ir Ir Ir Ir Ir Ir Ir Ir Ir Ir Ir Ir Ir Ir Ir Ir Ir Ir Ir Ir Ir Ir Ir Ir Ir Ir Ir Ir Ir Ir Ir Ir Ir Ir Ir Ir Ir Ir Ir Ir Ir Ir Ir Ir Ir Ir Ir Ir Ir Ir Ir Ir Ir Ir Ir Ir Ir Ir Ir Ir Ir Ir Ir Ir Ir Ir Ir Ir Ir Ir Ir Ir Ir Ir Ir Ir Ir Ir Ir Ir Ir Ir Ir Ir Ir Ir Ir Ir Ir Ir Ir Ir Ir Ir Ir Ir Ir Ir Ir Ir Ir Ir Ir Ir Ir Ir Ir Ir Ir Ir Ir Ir Ir Ir Ir Ir Ir Ir Ir Ir Ir Ir Ir Ir Ti", "lowest_form_A": [[1.6, 5.79, 0.54], [1.78, 3.28, 0.89], [-0.57, 4.53, 1.4], [-0.59, 1.93, 1.96], [0.52, 6.08, 23.27], [2.76, 4.53, 23.83], [-1.55, 3.28, 24.35], [0.5, 1.64, 24.7], [8.26, 5.79, 0.54], [8.44, 3.28, 0.89], [6.08, 4.53, 1.4], [6.07, 1.93, 1.96], [7.18, 6.08, 23.27], [9.41, 4.53, 23.83], [5.11, 3.28, 24.35], [7.15, 1.64, 24.7], [6.04, 9.94, 0.54], [6.22, 7.43, 0.89], [3.86, 8.68, 1.4], [3.85, 6.08, 1.96], [4.96, 10.23, 23.27], [7.19, 8.68, 23.83], [2.89, 7.43, 24.35], [4.93, 5.79, 24.7], [1.67, 7.56, 2.48], [1.66, 4.88, 2.98], [1.66, 2.21, 3.48], [-0.55, 3.7, 4.0], [3.89, 5.18, 4.52], [1.68, 6.66, 5.06], [1.68, 3.98, 5.57], [-0.55, 5.47, 6.05], [-0.54, 2.81, 6.59], [3.89, 4.3, 7.09], [1.68, 5.77, 7.6], [1.69, 3.11, 8.14], [-0.55, 4.58, 8.64], [-0.53, 1.92, 9.16], [1.7, 7.55, 9.66], [1.7, 4.88, 10.17], [1.72, 2.24, 10.69], [-0.53, 3.75, 11.22], [1.79, 6.65, 12.08], [0.64, 2.51, 13.15], [0.43, 5.03, 13.48], [2.76, 3.76, 14.08], [2.77, 6.38, 14.52], [0.57, 0.72, 15.06], [0.56, 3.42, 15.59], [0.52, 6.09, 16.07], [2.75, 4.63, 16.6], [-1.68, 3.12, 17.1], [0.54, 1.64, 17.64], [0.53, 4.32, 18.16], [2.77, 2.84, 18.64], [2.76, 5.49, 19.19], [-1.68, 4.01, 19.66], [0.55, 2.52, 20.18], [0.54, 5.2, 20.72], [2.77, 3.71, 21.22], [2.76, 6.37, 21.76], [0.55, 0.74, 22.25], [0.55, 3.41, 22.75], [8.33, 7.56, 2.48], [8.32, 4.88, 2.98], [8.32, 2.21, 3.48], [6.11, 3.71, 4.01], [10.55, 5.18, 4.52], [8.34, 6.66, 5.06], [8.34, 3.98, 5.56], [6.1, 5.48, 6.06], [6.12, 2.82, 6.61], [10.55, 4.3, 7.08], [8.33, 5.78, 7.6], [8.34, 3.1, 8.13], [6.1, 4.58, 8.65], [6.12, 1.92, 9.16], [8.36, 7.57, 9.66], [8.34, 4.88, 10.16], [8.39, 2.2, 10.67], [6.1, 3.73, 11.18], [10.44, 5.02, 11.74], [8.39, 6.65, 12.11], [7.27, 2.53, 13.12], [6.89, 5.06, 13.36], [9.44, 3.8, 13.98], [9.47, 6.39, 14.56], [7.18, 0.75, 15.05], [7.19, 3.48, 15.53], [7.19, 6.11, 16.04], [9.42, 4.61, 16.58], [4.98, 3.15, 17.09], [7.2, 1.66, 17.62], [7.2, 4.33, 18.14], [9.43, 2.84, 18.64], [9.41, 5.49, 19.18], [4.99, 4.01, 19.67], [7.21, 2.52, 20.17], [7.2, 5.2, 20.71], [9.43, 3.72, 21.22], [9.42, 6.38, 21.74], [7.2, 0.74, 22.25], [7.22, 3.41, 22.75], [6.11, 11.72, 2.48], [6.1, 9.04, 2.99], [6.1, 6.37, 3.49], [3.89, 7.85, 4.01], [8.33, 9.34, 4.52], [6.12, 10.81, 5.06], [6.12, 8.15, 5.58], [3.89, 9.62, 6.06], [3.9, 6.97, 6.6], [8.34, 8.45, 7.08], [6.11, 9.93, 7.61], [6.12, 7.25, 8.14], [3.9, 8.73, 8.65], [3.92, 6.07, 9.19], [6.11, 11.74, 9.73], [6.11, 9.03, 10.18], [6.13, 6.32, 10.72], [3.95, 7.86, 11.24], [8.2, 9.15, 11.76], [6.13, 10.8, 12.16], [4.78, 8.91, 13.34], [7.18, 7.92, 14.0], [7.24, 10.55, 14.57], [4.95, 4.95, 15.04], [4.98, 7.58, 15.53], [5.0, 10.24, 16.09], [7.19, 8.76, 16.57], [2.76, 7.27, 17.11], [4.97, 5.81, 17.64], [4.98, 8.47, 18.13], [7.21, 6.99, 18.63], [7.2, 9.66, 19.16], [2.77, 8.15, 19.68], [4.99, 6.68, 20.18], [4.99, 9.34, 20.7], [7.21, 7.87, 21.22], [7.2, 10.53, 21.75], [4.98, 4.89, 22.25], [5.0, 7.57, 22.75], [4.04, 5.18, 12.18]], "top_of_the_easiest_route_A": [[1.6, 5.79, 0.54], [1.78, 3.28, 0.89], [-0.57, 4.53, 1.4], [-0.59, 1.93, 1.96], [0.52, 6.08, 23.27], [2.76, 4.53, 23.83], [-1.55, 3.28, 24.35], [0.5, 1.64, 24.7], [8.26, 5.79, 0.54], [8.44, 3.28, 0.89], [6.08, 4.53, 1.4], [6.07, 1.93, 1.96], [7.18, 6.08, 23.27], [9.41, 4.53, 23.83], [5.11, 3.28, 24.35], [7.15, 1.64, 24.7], [6.04, 9.94, 0.54], [6.22, 7.43, 0.89], [3.86, 8.68, 1.4], [3.85, 6.08, 1.96], [4.96, 10.23, 23.27], [7.19, 8.68, 23.83], [2.89, 7.43, 24.35], [4.93, 5.79, 24.7], [1.67, 7.56, 2.48], [1.66, 4.88, 2.98], [1.66, 2.22, 3.48], [-0.54, 3.7, 4.0], [3.89, 5.18, 4.52], [1.68, 6.66, 5.07], [1.68, 3.98, 5.57], [-0.55, 5.47, 6.04], [-0.53, 2.81, 6.59], [3.9, 4.3, 7.09], [1.68, 5.78, 7.61], [1.68, 3.11, 8.14], [-0.57, 4.56, 8.63], [-0.51, 1.92, 9.15], [1.7, 7.56, 9.66], [1.62, 4.83, 10.22], [1.75, 2.2, 10.66], [0.18, 3.27, 12.33], [1.74, 6.68, 12.05], [2.68, 3.67, 14.0], [0.49, 5.25, 13.68], [2.79, 6.37, 14.51], [0.52, 0.78, 15.09], [0.52, 3.42, 15.58], [0.55, 6.12, 16.14], [2.76, 4.6, 16.57], [-1.7, 3.13, 17.1], [0.53, 1.65, 17.66], [0.54, 4.32, 18.14], [2.77, 2.84, 18.64], [2.76, 5.5, 19.16], [-1.68, 4.0, 19.67], [0.55, 2.53, 20.19], [0.55, 5.2, 20.7], [2.77, 3.72, 21.23], [2.76, 6.37, 21.75], [0.54, 0.74, 22.25], [0.56, 3.42, 22.75], [8.33, 7.56, 2.48], [8.32, 4.88, 2.98], [8.32, 2.21, 3.49], [6.11, 3.71, 4.0], [10.55, 5.18, 4.5], [8.34, 6.66, 5.05], [8.34, 3.98, 5.56], [6.11, 5.47, 6.04], [6.13, 2.81, 6.59], [10.56, 4.3, 7.08], [8.34, 5.77, 7.58], [8.35, 3.1, 8.14], [6.13, 4.58, 8.64], [6.14, 1.91, 9.15], [8.37, 7.54, 9.61], [8.37, 4.89, 10.18], [8.37, 2.16, 10.69], [6.14, 3.76, 11.18], [10.5, 5.06, 11.76], [8.58, 6.74, 12.05], [7.27, 2.55, 13.14], [7.12, 5.11, 13.44], [9.46, 3.8, 14.01], [9.49, 6.43, 14.5], [7.19, 0.77, 15.09], [7.19, 3.47, 15.57], [7.19, 6.11, 16.05], [9.41, 4.64, 16.6], [4.98, 3.14, 17.11], [7.19, 1.66, 17.65], [7.19, 4.34, 18.16], [9.43, 2.85, 18.66], [9.41, 5.49, 19.19], [4.98, 4.01, 19.67], [7.21, 2.53, 20.18], [7.2, 5.2, 20.72], [9.43, 3.72, 21.24], [9.42, 6.38, 21.75], [7.2, 0.74, 22.25], [7.21, 3.42, 22.76], [6.11, 11.72, 2.48], [6.1, 9.04, 2.98], [6.1, 6.37, 3.48], [3.89, 7.85, 4.01], [8.33, 9.34, 4.51], [6.12, 10.82, 5.05], [6.12, 8.14, 5.56], [3.89, 9.63, 6.04], [3.91, 6.97, 6.59], [8.34, 8.45, 7.07], [6.11, 9.91, 7.57], [6.11, 7.22, 8.13], [3.92, 8.74, 8.63], [3.91, 6.05, 9.2], [6.14, 11.73, 9.68], [6.15, 9.02, 10.14], [6.18, 6.36, 10.71], [3.93, 7.91, 11.19], [8.31, 9.2, 11.66], [6.23, 10.76, 12.12], [5.06, 6.7, 13.12], [4.76, 9.22, 13.46], [7.25, 7.97, 13.96], [7.23, 10.55, 14.57], [4.94, 4.9, 15.02], [4.98, 7.61, 15.56], [4.96, 10.24, 16.09], [7.19, 8.77, 16.6], [2.76, 7.29, 17.1], [4.98, 5.81, 17.62], [4.97, 8.48, 18.15], [7.2, 6.99, 18.64], [7.2, 9.65, 19.18], [2.76, 8.16, 19.68], [4.99, 6.68, 20.18], [4.98, 9.35, 20.72], [7.21, 7.87, 21.22], [7.2, 10.53, 21.75], [4.98, 4.89, 22.25], [5.0, 7.56, 22.75], [3.71, 4.97, 11.89]]}, "run_times": ["search for forms and paths on the learned potential PET-MAD, 20 runs (107 to 144 atoms): 2 to 2,551 s each on 8 vCPUs (AMD EPYC, Intel Xeon).", "search for forms and paths on the learned potential PET-MAD, 2 runs (143 to 145 atoms): 2,153 to 5,997 s each on 16 vCPUs (AMD EPYC).", "force constants on the learned potential PET-MAD, from which DFT's optimiser starts, 26 runs (143 to 144 atoms): 46 to 173 s each on 8 vCPUs (AMD EPYC, Intel Xeon).", "r²SCAN relaxations of forms, paths and saddles in the DFT code, 30 runs (143 to 144 atoms): 20 to 213 s each on one H100.", "r²SCAN single point, with a search for lower electronic states, in the DFT code, 23 runs (107 to 144 atoms): 44 to 76 s each on one H100.", "PBEsol stresses of the perfect crystal, for its lattice, in the DFT code (1 atoms): 5 s on 16 vCPUs (AMD EPYC).", "PBEsol single point, with a search for lower electronic states, in the DFT code, 6 runs (143 to 144 atoms): 23 to 35 s each on one H100.", "RPBE stresses of the perfect crystal, for its lattice, in the DFT code (1 atoms): 5 s on 16 vCPUs (AMD EPYC).", "RPBE single point, with a search for lower electronic states, in the DFT code, 6 runs (143 to 144 atoms): 23 to 31 s each on one H100.", "r²SCAN single point, with a search for lower electronic states, in the DFT code, 2 runs (108 to 144 atoms): 49 to 57 s each on one H200.", "PBEsol single point, with a search for lower electronic states, in the DFT code (144 atoms): 24 s on one H200.", "RPBE single point, with a search for lower electronic states, in the DFT code (144 atoms): 25 s on one H200.", "r²SCAN relaxations of forms, paths and saddles in the DFT code, 10 runs (107 to 108 atoms): 241 to 1,097 s each on 8 vCPUs (AMD EPYC, AMD EPYC 9755).", "PBEsol single point, with a search for lower electronic states, in the DFT code, 5 runs (107 to 108 atoms): 218 to 411 s each on 8 vCPUs (AMD EPYC, AMD EPYC 9755, Intel Xeon).", "RPBE single point, with a search for lower electronic states, in the DFT code, 5 runs (107 to 108 atoms): 221 to 551 s each on 8 vCPUs (AMD EPYC, AMD EPYC 9755, Intel Xeon)."]}